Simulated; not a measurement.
{"formula": "Cs2CrTe3O12", "space_group": "R-3m", "property": "orbital make-up of the electronic states", "method": {"name": "r²SCAN, with Löwdin's projections of the states", "program": "our DFT code", "known_error": "In our tests on 61 crystals, our DFT code and VASP agreed within 0.05 eV on a centre and 1 point on a share nine times in ten, but another choice of orbitals often changes a share by 10 to 60% of itself, and typically moves a centre by 0.1 eV, or by 0.3 for an early metal's d and 0.7 for a metal's p."}, "notes": ["Our DFT code projects the states on free atoms' orbitals, made orthogonal by Löwdin's method, and our own script averages over energy, so counts and shares are approximate.", "A shell's centre is the mean energy of the middle 80% of its filled states, over all its element's atoms, and its marks are the means around their 10% and 90% points. Its count includes its share of the bonds, so a formally empty shell has one too.", "What a shell has below the lowest energy that is counted, as in the 2s bands of N, O and F, is left out, so its count can be short.", "Energies are from the valence-band top, and states are counted down to −12 eV, or −17 for Cs 5p and Te 5s. A shell may have gaps between its marks, so its centre is a mean and needn't be a level. Weight in a distant band can pull a mark far out, and the centre too.", "The shares of the highest filled and the lowest empty state are means over any states that are degenerate with them. Those within 0.3 eV can differ, since a flatter band nearby can outweigh that state.", "The rest of the states lies in shells that aren't named, such as most elements' outer s, or in no orbital, as between the atoms. Most metals' empty p shells aren't projected on, so their neighbours' counts and shares take in part of that weight.", "The empty d shell of Cs isn't projected on, so the other atoms' shares take in part of that weight.", "These states are calculated without spin–orbit coupling, which would split Cs 5p and Te 5p.", "The remaining notes are on the crystal's structure and ground state.", "r²SCAN can choose the wrong magnetic order, or give one to a crystal that really has none."], "caution": "The crystal's structure or ground state is in some doubt; see the notes after the results.", "values": {"filled_shells": {"Cs 5p": {"electrons_per_atom": 6.0, "centre_eV": -6.42, "lower_mark_eV": -6.8, "upper_mark_eV": -4.8}, "Cr 3d": {"electrons_per_atom": 3.9, "centre_eV": -3.04, "lower_mark_eV": -6.3, "upper_mark_eV": -0.2}, "Te 5s": {"electrons_per_atom": 0.7, "centre_eV": -10.72, "lower_mark_eV": -11.9, "upper_mark_eV": -6.5}, "Te 5p": {"electrons_per_atom": 1.3, "centre_eV": -6.63, "lower_mark_eV": -9.2, "upper_mark_eV": -3.9}, "O 2p": {"electrons_per_atom": 5.0, "centre_eV": -3.31, "lower_mark_eV": -7.2, "upper_mark_eV": -1.4}}, "shares_within_0.3_eV_of_the_valence_band_top_percent": {"O 2p": 47, "Cr 3d": 46, "Te 5p": 1, "Te 5s": 1, "the rest": 4}, "shares_within_0.3_eV_of_the_conduction_band_bottom_percent": {"Cr 3d": 61, "O 2p": 32, "Te 5p": 2, "Te 5s": 1, "the rest": 5}, "shares_of_the_highest_filled_state_percent": {"O 2p": 50, "Cr 3d": 45, "the rest": 4}, "shares_of_the_lowest_empty_state_percent": {"Cr 3d": 65, "O 2p": 24, "Te 5p": 4, "Te 5s": 1, "the rest": 6}}, "structure": {"cell": {"a": 7.207, "c": 17.225}, "sites": [["Cs", "6c", 0, 0, 0.3708], ["Cr", "3a", 0, 0, 0], ["Te", "9d", 0.5, 0, 0.5], ["O", "18h", 0.127, 0.873, 0.9386], ["O", "18h", 0.1303, 0.8697, 0.1933]], "relaxed_in": "r²SCAN", "starting_structure": "a guess, made by putting other elements into another crystal's structure, and relaxing or resizing it with learned potentials"}, "ground_state": {"method": "r²SCAN", "program": "our DFT code", "energy_above_hull_meV_per_atom": 0, "magnetic_order": "antiferromagnetic"}, "notes_on_the_results": {"notes": ["The highest energy at which Cs 5p holds most of the states is −6.27 eV, with no empty range between that and the next filled states.", "The remaining notes are on the crystal's structure and ground state.", "In its magnetic order, a distortion strains the crystal by up to 0.4% and shifts atoms by up to 0.03 Å, which is averaged out in the structure that is given.", "Without a U, the gap in r²SCAN of a compound with moments on an open d shell can be several times too narrow."]}, "run_times": {"this_property": ["Our DFT code, r²SCAN single point with density of states (36 atoms, 5×5×5 k-mesh, 10×10×10 k-mesh for the density of states, spin-polarised): 3.4 min on 16 vCPUs (AMD EPYC)."]}}